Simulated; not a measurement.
{"material": "F-43m BP(110) on P4₂/mnm CoF₂(100)", "family": "junctions of semiconductors and insulators", "design": {"substrate": "CoF2", "film": "BP", "fit": 1}, "method": "One abrupt interface between two stoichiometric slabs in vacuum, at 0 K, with the film strained to the substrate. Indices are on the axes of each space group's standard setting. Each crystal was relaxed beforehand in r²SCAN+rVV10 in VASP. The learned potential PET-MAD ranked its faces and endings, and with D3 chose the arrangement, and but for magnetic metals and some other magnets set the film's thinning and inner displacements and each slab's far face, which DFT holds as they are. r²SCAN+rVV10 in our DFT code (PAW, 480 eV, dipole correction) relaxed up to 6 Å on each side of the interface, and the same atoms of each slab alone, for up to three pairs of endings. The values are those of the pair with the highest work of separation less the cost of its two cuts, which is the potential's less what the bare slabs gain in DFT. Band edges are those of the unstrained bulk crystals in HSE06, plus any spin–orbit shift from r²SCAN in VASP, lined up by the atoms' potentials in each slab's middle, and followed to the interface along any field there.", "check_against_measurements": {"summary": "The valence offsets were compared with published measurements on 103 pairs, whatever face was measured, and the conduction offsets on 40, many of them derived from measured gaps. They were 0.91 and 0.93 eV off (root mean square). Half of the valence offsets were within 0.38 eV, but 19 missed by over 1 eV, and the worst by 3.9 eV. Sorted afterwards, those with a face that is said to be made neutral by a partly filled plane, or with a warning of a field, did no better than predicting no change, and those with a gap of over 6 eV were about 1.2 eV off. The work and the dipole are unchecked. About a fifth of the library was added after this comparison: most of its magnets, ordered alloys and semimetals, every crystal of over 24 atoms, and those with Pr, Nd or a noble gas.", "properties": {"valence offset": {"bar": "missed, with a mean error in a change of 0.92 eV, against a bar of 0.35 and 1.76 for predicting no change", "least_change_taken_as_resolved": "0.95 eV"}, "conduction offset": {"bar": "missed, with a mean error in a change of 0.70 eV, against a bar of 0.35 and 1.42 for predicting no change", "least_change_taken_as_resolved": "0.95 eV"}}}, "known_limit": "Our DFT code often warns that a k-mesh, which is shifted off Γ, lacks the crystal's symmetry. For 107 bulk crystals with that warning, the HSE06 gaps were within 0.1 eV of VASP's. Its effect on the slabs is untested.", "warnings": ["HSE06 can miss a magnet's gap by over 1 eV. It makes those of iron(III)'s and chromium(III)'s oxides too wide, and those of manganese(II)'s compounds too narrow.", "Nothing tests how far the two crystals would react in time, or whether this interface could be grown. Other faces, endings or oxygen contents can give very different values."], "caution": "Some of these results are doubtful; see the notes after them.", "substrate": {"formula": "CoF2", "space_group": "P4_2/mnm", "lattice_lengths_A": [4.632, 4.632, 3.179], "face": "(100)", "cells_in_the_ending": 1, "outer_planes_before_relaxing": "F, Co at 0.9 Å, F at 1.8 Å, F at 2.3 Å", "on_the_relaxed_bare_face": "each element's outermost atom lies at a depth of 0.0 Å for F and 1.0 Å for Co", "space_group_note": "The group is that without the spins. The cell was relaxed in a magnetic order of lower symmetry.", "hse06_gap_eV": 4.97, "r2scan_rvv10_gap_without_spin_orbit_coupling_eV": 1.71, "spin_orbit_coupling_included": false, "bare_ionisation_energy_eV": 8.06, "bare_electron_affinity_eV": 3.1}, "film": {"formula": "BP", "space_group": "F-43m", "lattice_lengths_A": [4.527, 4.527, 4.527], "face": "(110)", "cells_in_the_ending": 1, "outer_planes_before_relaxing": "BP, BP at 1.6 Å", "on_the_relaxed_bare_face": "each element's outermost atom lies at a depth of 0.0 Å for P and 0.5 Å for B", "note": "The lattice lengths are the unstrained crystal's, and the bare levels the strained film's.", "hse06_gap_eV": 1.95, "r2scan_rvv10_gap_without_spin_orbit_coupling_eV": 1.38, "spin_orbit_coupling_included": false, "bare_ionisation_energy_eV": 6.15, "bare_electron_affinity_eV": 4.2}, "fit": "1 cell of BP(110) on 1 of CoF₂(100), with [1-10] along [001], in 14.7 Å² and 52 atoms; the film is strained by +2.3% and −0.7% in the plane and −0.3% along its normal", "values": {"valence_offset_eV": 2.45, "conduction_offset_eV": -0.57, "work_of_separation_J_per_m2": 2.28, "shortest_distance_across_A": 1.5, "interface_dipole_eV": 0.54, "alignment": "straddling (type I), with the lower conduction edge in BP and the higher valence edge in BP"}, "standard_errors": {}, "definitions": {"valence_offset_eV": "The film's valence edge less the substrate's.", "conduction_offset_eV": "The film's conduction edge less the substrate's.", "work_of_separation_J_per_m2": "The energy to part the interface into two relaxed slabs, with the film still strained.", "shortest_distance_across_A": "The shortest distance between an atom of the substrate and one of the film.", "interface_dipole_eV": "How far joining raises the film's levels against the substrate's, from where a common vacuum level puts them."}, "search": ["the learned potential PET-MAD, with D3's dispersion, relaxed 32 placings, and has a work of separation of 2.54 J/m² for this one", "CoF₂ ends, before relaxing and in one cell of its face, in F, Co at 0.9 Å, F at 1.8 Å, F at 2.3 Å", "BP ends, before relaxing and in one cell of its face, in BP, BP at 1.6 Å", "the potential has no spin, and was given Zn in place of Co"], "other_endings": [], "bonding": "shortest distance across 1.50 Å (B–F, the film's atom first); contacts within 1.17 times their covalent radii and 0.7 Å of both atoms' shortest: B–F 6.8 per nm² at 1.50 Å, P–Co 6.8 per nm² at 2.32 Å", "magnetism": ["bulk CoF₂ is antiferromagnetic, with 2.7 µB on Co, which came lowest from 7 collinear starts in VASP's r²SCAN before it was relaxed; longer and non-collinear orders weren't tried, and the real crystal's may differ", "in our DFT code's spheres, which differ from VASP's, its magnetic atoms nearest the interface have 2.5 µB on Co, against 2.5 µB on Co at the bare face; inside the slab they have 2.6 µB on Co", "CoF₂'s cells are counted as magnetic ones, and its slab's moments needn't cancel", "with spins started as in the bulk, the joined cell has 0.0 µB, and its parts 0.0"], "moments_of_the_structures_atoms_bohr_magnetons": [-0.09, -2.53, -0.01, 0.02, 2.58, 0.02, -0.02, -2.58, -0.02, 0.02, 2.58, 0.02, -0.02, -2.58, -0.02, 0.02, 2.58, 0.02, -0.02, -2.59, -0.04, 0.05, 2.47, 0.04, 0.0, -0.0, 0.0, 0.0, 0.0, 0.0, 0.0, 0.0, 0.0, 0.0, 0.0, 0.0, 0.0, 0.0, 0.0, 0.0, 0.0, 0.0, 0.0, 0.0, 0.0, 0.0, 0.0, 0.0, 0.01, 0.01, 0.0, 0.02], "structure": {"cell_A": [[3.179, 0.0, 0.0], [0.0, 4.632, 0.0], [0.0, 0.0, 53.76]], "symbols": "F Co F F Co F F Co F F Co F F Co F F Co F F Co F F Co F B P B P B P B P B P B P B P B P B P B P B P B P B P B P", "substrate_atoms": 24, "positions_from_the_learned_potential_A": [[3.18, 1.7, 6.82], [1.59, 2.27, 7.77], [3.18, 3.33, 8.65], [1.59, 0.96, 9.27], [3.18, 0.0, 10.15], [1.59, 3.7, 11.05], [0.0, 1.39, 11.58], [1.59, 2.32, 12.49], [0.0, 3.23, 13.4], [1.59, 0.91, 13.89], [0.0, 4.63, 14.8], [1.59, 3.72, 15.72], [0.0, 1.41, 16.21], [1.59, 2.32, 17.12], [0.0, 3.23, 18.03], [1.59, 0.91, 18.53], [0.0, 0.0, 19.44], [1.59, 3.77, 20.42], [0.0, 1.43, 20.87], [1.59, 2.31, 21.75], [0.0, 3.16, 22.79], [1.59, 0.76, 23.09], [0.0, 0.01, 24.08], [1.59, 3.05, 24.93], [0.01, 4.32, 46.48], [1.6, 3.37, 46.94], [1.6, 2.24, 45.25], [0.0, 1.11, 45.24], [0.01, 4.55, 43.64], [1.59, 3.39, 43.65], [1.59, 2.23, 42.05], [0.0, 1.07, 42.05], [0.0, 4.55, 40.45], [1.59, 3.39, 40.45], [1.59, 2.23, 38.86], [0.0, 1.07, 38.86], [0.0, 4.55, 37.26], [1.59, 3.39, 37.26], [1.59, 2.23, 35.67], [0.0, 1.07, 35.67], [0.0, 4.55, 34.07], [1.59, 3.39, 34.07], [1.59, 2.23, 32.48], [0.0, 1.07, 32.48], [0.0, 4.55, 30.88], [1.59, 3.39, 30.89], [1.59, 2.23, 29.29], [0.0, 1.08, 29.29], [0.01, 4.55, 27.69], [1.59, 3.4, 27.71], [1.6, 2.22, 26.14], [0.01, 1.08, 26.11]], "relaxed_positions_A": [[3.18, 1.7, 6.82], [1.59, 2.27, 7.77], [3.18, 3.33, 8.65], [1.59, 0.96, 9.27], [3.18, 0.0, 10.15], [1.59, 3.7, 11.05], [0.0, 1.39, 11.58], [1.59, 2.32, 12.49], [0.0, 3.23, 13.4], [1.59, 0.91, 13.89], [0.0, 4.63, 14.8], [1.59, 3.72, 15.72], [0.0, 1.41, 16.21], [1.59, 2.32, 17.12], [0.0, 3.23, 18.03], [1.59, 0.91, 18.53], [0.0, 0.0, 19.44], [1.59, 3.72, 20.37], [0.0, 1.41, 20.83], [1.59, 2.27, 21.77], [0.0, 3.1, 22.72], [1.59, 0.71, 23.08], [0.0, -0.06, 24.09], [1.59, 3.13, 24.9], [0.01, 4.36, 46.5], [1.6, 3.41, 46.96], [1.6, 2.28, 45.27], [0.01, 1.15, 45.26], [0.01, 4.59, 43.65], [1.6, 3.43, 43.66], [1.59, 2.27, 42.07], [0.0, 1.11, 42.07], [0.0, 4.59, 40.47], [1.59, 3.43, 40.47], [1.59, 2.27, 38.88], [0.0, 1.11, 38.88], [0.0, 4.59, 37.28], [1.59, 3.43, 37.28], [1.59, 2.27, 35.68], [0.0, 1.11, 35.68], [0.0, 4.59, 34.09], [1.59, 3.43, 34.09], [1.59, 2.27, 32.49], [0.0, 1.11, 32.49], [0.0, 4.59, 30.9], [1.59, 3.43, 30.9], [1.59, 2.28, 29.3], [0.0, 1.12, 29.3], [0.0, 4.61, 27.7], [1.59, 3.45, 27.71], [1.59, 2.28, 26.14], [0.0, 1.12, 26.09]], "largest_force_eV_per_A": 0.032}, "notes_on_the_results": {"warnings": ["CoF₂'s d shells can be filled in several ways of nearly equal energy, and no lower one was sought, in the bulk or in a slab. Its gap and the work are less sure for that."]}, "run_times": ["structure search with the learned potential PET-MAD and D3 (52 atoms): 144 s on 16 vCPUs (AMD EPYC).", "r²SCAN+rVV10 potentials and edges of a bulk crystal in our DFT code, 2 runs (2 to 6 atoms): 6 s each on 16 vCPUs (AMD EPYC, Intel Xeon).", "HSE06 band edges of a bulk crystal in our DFT code, 2 runs (2 to 6 atoms): 7 to 8 s each on 16 vCPUs (AMD EPYC, Intel Xeon).", "r²SCAN+rVV10 relaxation of a slab in our DFT code, 3 runs (24 to 52 atoms): 45 to 311 s each on 16 vCPUs (Intel Xeon).", "r²SCAN+rVV10 single point of a slab in our DFT code, 3 runs (24 to 52 atoms): 23 to 232 s each on 16 vCPUs (AMD EPYC, Intel Xeon)."]}